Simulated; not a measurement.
{"formula": "Sc2(CO3)3", "space_group": "I2_13", "property": "elastic stiffness", "method": {"name": "r²SCAN, from the stresses under small strains with the atoms relaxed, at 0 K", "program": "dft", "known_error": "In our tests of r²SCAN on semiconductors and insulators without moments, the bulk modulus was typically 6% from the measured one (167 crystals), and the shear modulus 4%, mostly too high (57)."}, "notes": ["The remaining notes are on the crystal's structure and ground state.", "The gap in r²SCAN is typically 20 to 30% too narrow, by our tests."], "caution": "Some of these results are doubtful; see the notes after them.", "structure": {"cell": {"a": 8.806}, "sites": [["Sc", "8a", 0.0421, 0.0421, 0.0421], ["C", "12b", 0.3556, 0, 0.25], ["O", "12b", 0.498, 0, 0.25], ["O", "24c", 0.0173, 0.1249, 0.2824]], "relaxed_in": "r²SCAN", "starting_structure": "a guess, made by putting other elements into another crystal's structure, and relaxing or resizing it with learned potentials"}, "values": {"bulk_modulus_GPa": null, "shear_modulus_GPa": null, "young_modulus_GPa": null, "poisson_ratio": null, "elastically_stable": null, "elastic_constants_GPa": null, "density_g_per_cm3": 2.63}, "ground_state": {"method": "r²SCAN", "program": "dft", "energy_above_hull_meV_per_atom": 0, "magnetic_order": "none"}, "notes_on_the_results": {"notes": ["A strain of about 1% moves atoms by up to 0.57 Å, and that cell ends about 13 meV per atom below the relaxed crystal. So the crystal is unstable, or only a small barrier keeps it from a lower structure, and there are no reliable elastic constants. Atoms of the site O1, counting that element's sites in the structure's order, move furthest, one of them roughly along [011], under the strain ε₃ = +1%, ε₆ = −1.5%.", "A linear fit to the stresses all the same gives, in GPa, C₁₁ = 155, C₁₂ = 60.0, C₄₄ = −9.9 (atoms relaxed under strains of about 1%). By those the crystal would be mechanically unstable, but such a fit can't show that it is. These numbers may be far off, and don't count as results.", "That fit includes the lower structure's stress, so its numbers aren't this crystal's."]}, "run_times": {"this_property": ["r²SCAN relaxation in a fixed cell for the elastic constants, 2 runs (28 atoms, 4×4×4 k-mesh): 43 s (9 steps) and 64 s (10 steps) on 16 vCPUs (AMD EPYC)."]}}